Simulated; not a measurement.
{"property": "local vibrational modes of a defect", "host": "bixbyite Y₂O₃", "formula": "Y2O3", "defect": "N on a site of O paired with a vacancy of O", "symbol": "N_O–v_O", "charge": "+1", "space_group_of_the_host": "Ia-3", "series": ["Local modes of N on a site of O paired with another defect, in bixbyite Y₂O₃", "Local modes of N_O–v_O in bixbyite Y₂O₃, by charge", "Local modes of N_O–v_O(+1) across hosts"], "method": "Every value is calculated by DFT, and not measured, in the plane-wave PAW program VASP 6.6.1, and is in the meta-GGA r²SCAN unless it's under another method's name. The cell has 80 sites, on the lattice of r²SCAN in our DFT code, with one mean-value k-point, a cutoff of 500 eV and the PAW files N_GW_new, O_GW_new and Y_sv. Its charge has a uniform background, and its forces no correction for that. Each run began with a rough one in PBEsol, from neutral atoms, whose mismatch in charge can set off a BRMIX warning there. The form and spin that it starts from were the lowest at this charge in HSE06, in a search of many sites, shapes and spins in our DFT code, on an earlier build, in which this charge is stable for some Fermi levels. That leaves out states whose carrier spreads into the host's bands. Such a search misses a lower form in about 4% of cases. r²SCAN relaxed that start, and moved the light atom (N#1) by ±0.02 Å along three axes. The other force constants began as the perfect supercell's in r²SCAN, with guessed springs for new bonds. Those that a local mode needs were then calculated, by further moves along it, until at least 95% of it lay along calculated moves. That analysis is by our own code. To compare methods, the screened hybrid HSE06 and the GGAs PBEsol and RPBE were each set to relax the defect in that cell, and to move it there along the highest of those modes, up to three (only the highest of a degenerate set), allowing for a small change in their shape. All keep that one lattice. Each method's own would change its values. There is no dispersion term, spin–orbit coupling, temperature or zero-point expansion of the lattice.", "lab_check": "For modes of heavier atoms, r²SCAN passed a check against 45 measured lines in semiconductors, with none in an oxide. It found no mode for one. Its harmonic values of the rest were 2.0% off on average and 9% at worst, and its changes between defects in one host were 8% off, with the right sign in 269 of the 270 that were over 3%. HSE06 was about 2% off, and PBEsol and RPBE 3 to 4% too low. Over both H and heavier atoms, 45 isotope shifts were 4.6% off. Most of the measured lines were read in abstracts, reviews and tables, and no mode in a gap of the host's bands was among them.", "known_error": "In 95 defects in oxides, nitrides and other crystals with wide gaps, a cell of about twice this size changed local modes by 0.5% on average and 2.6% at most, but for one that relaxed otherwise. A 2×2×2 k-mesh changed those of about 120 defects by 0.2% on average and 3% at most. Harder PAW files at 950 eV changed 115 defects' modes by 0.5% on average and 7% at most. Moving every atom changed three defects' by at most 0.2%. A mode near a band's edge can count as local in one cell and not in another, and one can be missed if it's weakly localised, above all in a gap, or if it lies mostly on a displaced neighbour. Under 1,000 cm⁻¹ HSE06's values, which come from its forces, are now and then rough. ", "definitions": "A local mode here lies outside the perfect crystal's phonon bands (over 1% above their top, or in a gap and 2.5% clear of them), and has at least 30% of its kinetic energy on the light atoms and their neighbours. The defect's other atoms may have modes of their own, which are given apart, and only where they were calculated and lie over 2% above the bands. The point group is that of the atoms within about 3 Å of the defect, to 0.05 Å. Modes that it makes degenerate are given as one, at their mean, since the cell's shape and its k-points can split them, and can lower the point group too. Wavenumbers are harmonic unless they're called anharmonic, and are for each element's commonest isotope. Whether a mode shows in infrared absorption or Raman scattering isn't calculated. A light atom's force constants and own wavenumbers are with every other atom held, along its three principal axes, and aren't lines of a spectrum. Its quartiles are those of the wavenumbers among which its kinetic energy along that axis is shared once all atoms move. Inside the host's bands these are rough, since they rest mostly on the perfect crystal's force constants, and are no sharp lines. A small v is a vacancy.", "structure_in_r²SCAN": {"shape": "One N lies on a 4-fold site of O, with 4 Y at 2.17 to 2.48 Å. A 4-fold site of O is empty, 2.90 Å from the N.", "point_group": "C1", "atoms_Å": {"N#1": "0.000 0.000 0.000", "Y#2": "0.813 0.880 -1.808", "Y#3": "-1.712 0.681 1.343", "Y#4": "0.916 -1.615 1.328", "Y#5": "-1.372 -1.628 -1.268"}, "largest_force_left_eV/Å": 0.003}, "electrons_in_r²SCAN": {"net_spin_μB": 0, "least_gap_within_one_spin_at_the_k_point_eV": 2.54, "energies_of_other_net_spins_above_it_unrelaxed_eV": {"2 μB": 2.35}}, "top_of_the_host's_phonon_bands_in_r²SCAN": "619 cm⁻¹, from the force constants of a perfect cell of 160 sites. Those lack the long-range field of the longest longitudinal optical waves, which may lie higher, or in a gap. Without that field a gap among the optical bands can also close, and a mode in it then isn't listed.", "local_modes": [{"r²SCAN_wavenumber_cm⁻¹": 671, "degeneracy": 1, "lies": "8% above the host's phonon bands", "motion": "It mainly stretches Y#2–N#1.", "shares_of_its_kinetic_energy": {"N#1": 0.74, "Y#2": 0.03}, "moves_for_a_longest_of_1": {"N#1": "-0.31 -0.35 0.88", "Y#2": "0.03 0.03 -0.06"}, "changes_of_bonds_with_those_moves": {"N#1–Y#2": 1.07, "N#1–Y#3": -0.67, "N#1–Y#4": -0.65}, "direction_of_N#1's_move": "27° from a ⟨111⟩ direction", "isotopes_in_r²SCAN": [{"change": "¹⁵N in place of ¹⁴N at N#1", "wavenumber_cm⁻¹": 655, "shift_cm⁻¹": -16.2}], "by_method_cm⁻¹": {"r²SCAN": 671, "HSE06": 673, "PBEsol": 647, "RPBE": 667}, "methods'_range_as_%_of_their_mean": 3.9}], "light_atoms_in_r²SCAN": [{"atom": "N#1", "neighbours_Å": {"Y#2": 2.169, "Y#3": 2.281, "Y#4": 2.283, "Y#5": 2.478}, "principal_axes": [{"axis": "-0.31 -0.34 0.89", "force_constant_eV/Å²": 19.8, "own_wavenumber_cm⁻¹": 619, "quartiles_cm⁻¹": [600, 670, 670]}, {"axis": "-0.75 0.66 0.00", "force_constant_eV/Å²": 10.5, "own_wavenumber_cm⁻¹": 452, "quartiles_cm⁻¹": [400, 440, 520]}, {"axis": "0.59 0.67 0.46", "force_constant_eV/Å²": 5.06, "own_wavenumber_cm⁻¹": 314, "quartiles_cm⁻¹": [220, 270, 340]}]}], "bonds_by_method_Å": {"N#1–Y#2": {"r²SCAN": 2.169, "HSE06": 2.167, "PBEsol": 2.175, "RPBE": 2.162}}, "host_crystal": {"primitive_cell_Å": ["5.3045 5.3045 5.3045", "5.3045 -5.3045 -5.3045", "-5.3045 5.3045 -5.3045"], "supercell_matrices": {"80 sites": [[1, 0, 1], [0, 1, 1], [-1, -1, 0]]}}, "run_times": ["r²SCAN relaxation, force constants and local modes, in VASP, in the small cell (79 atoms): 2,938 s on 16 vCPUs (Intel Xeon).", "HSE06 relaxation and displacements, in VASP, in the small cell (79 atoms): 2,418 s on 32 vCPUs (AMD EPYC).", "PBEsol relaxation and displacements, in VASP, in the small cell (79 atoms): 651 s on 16 vCPUs (AMD EPYC).", "RPBE relaxation and displacements, in VASP, in the small cell (79 atoms): 716 s on 16 vCPUs (Intel Xeon).", "r²SCAN single point at another spin, in VASP, in the small cell (79 atoms): 314 s on 16 vCPUs (AMD EPYC)."]}